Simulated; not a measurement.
{"formula": "NiPd3Sb8", "space_group": "R-3", "property": "orbital make-up of the electronic states", "method": {"name": "r²SCAN, with Löwdin's projections of the states", "program": "our DFT code", "known_error": "In our tests on 61 crystals, our DFT code and VASP agreed within 0.05 eV on a centre and 1 point on a share nine times in ten, but another choice of orbitals often changes a share by 10 to 60% of itself, and typically moves a centre by 0.1 eV, or by 0.3 for an early metal's d and 0.7 for a metal's p."}, "notes": ["Our DFT code projects the states on free atoms' orbitals, made orthogonal by Löwdin's method, and our own script averages over energy, so counts and shares are approximate.", "A shell's centre is the mean energy of the middle 80% of its filled states, over all its element's atoms, and its marks are the means around their 10% and 90% points. Its count includes its share of the bonds, so a formally empty shell has one too.", "Energies are from the Fermi level, and states are counted down to −12 eV, or −17 for Sb 5s and Sb 5p. A shell may have gaps between its marks, so its centre is a mean and needn't be a level. Weight in a distant band can pull a mark far out, and the centre too.", "Densities of states are of both spins, and are converged to about 5%, except beside narrow peaks and in dips. Those at the Fermi level are averaged over about 0.1 eV, so beside a steep edge they take in its tail.", "The rest of the states lies in shells that aren't named, such as most elements' outer s, or in no orbital, as between the atoms. Most metals' empty p shells aren't projected on, so their neighbours' counts and shares take in part of that weight.", "These states are calculated without spin–orbit coupling, which would split Sb 5p."], "structure": {"cell": {"a": 9.124, "c": 11.235}, "sites": [["Ni", "3a", 0, 0, 0], ["Pd", "9e", 0.5, 0, 0], ["Sb", "6c", 0, 0, 0.3744], ["Sb", "18f", 0.0022, 0.2439, 0.1215]], "relaxed_in": "r²SCAN", "starting_structure": "a guess, made by putting other elements into another crystal's structure, and relaxing or resizing it with learned potentials"}, "values": {"filled_shells": {"Ni 3d": {"electrons_per_atom": 8.9, "centre_eV": -2.31, "lower_mark_eV": -3.5, "upper_mark_eV": -1.5}, "Pd 4d": {"electrons_per_atom": 9.2, "centre_eV": -3.77, "lower_mark_eV": -5.3, "upper_mark_eV": -2.5}, "Sb 5s": {"electrons_per_atom": 1.7, "centre_eV": -9.23, "lower_mark_eV": -11.4, "upper_mark_eV": -4.0}, "Sb 5p": {"electrons_per_atom": 3.3, "centre_eV": -3.08, "lower_mark_eV": -6.7, "upper_mark_eV": -0.6}}, "states_at_the_fermi_level_per_eV_per_atom": 0.3, "mean_states_per_eV_per_atom_in_ranges_from_the_fermi_level": {"−1.5 to 0 eV": 0.52, "−0.3 to 0 eV": 0.32, "0 to 0.3 eV": 0.23, "0 to 1.5 eV": 0.38}, "shares_at_the_fermi_level_percent": {"Sb 5p": 70, "Pd 4d": 9, "Sb 5s": 7, "Ni 3d": 7, "the rest": 6}, "states_at_the_fermi_level_per_eV_per_atom_of_its_element": {"Ni 3d": 0.25, "Pd 4d": 0.11, "Sb 5s": 0.033, "Sb 5p": 0.31}}, "ground_state": {"method": "r²SCAN", "program": "our DFT code", "energy_above_hull_meV_per_atom": 13, "magnetic_order": "none"}, "notes_on_the_results": {"notes": ["Within 1.5 eV of the Fermi level the density of states, per eV and atom and averaged over about 0.1 eV, is highest (0.77) at the lower end of that range. Within 1.5 eV of the Fermi level it is lowest (0.22) at +0.15 eV."]}, "run_times": {"this_property": ["Our DFT code, r²SCAN single point with density of states (12 atoms, 6×6×6 k-mesh, 10×10×10 k-mesh for the density of states): 41 s on 16 vCPUs (AMD EPYC)."]}}